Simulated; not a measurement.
{"formula": "SrB2Se6", "space_group": "Cmce", "property": "band gap", "method": {"name": "HSE06, without phonons or spin–orbit coupling, but for the values that name the coupling", "program": "dft", "known_error": "In our tests on 150 semiconductors to which it gave 1 to 4 eV, HSE06 missed the measured gap by 0.3 eV on average, and was up to about 1 eV too narrow in ionic ones."}, "notes": ["Coordinates of k are in the reciprocal axes of the conventional cell."], "caution": "The crystal's structure or ground state is in some doubt; see the notes after the results.", "structure": {"cell": {"a": 12.615, "b": 6.89, "c": 10.098}, "sites": [["Sr", "4a", 0, 0, 0], ["B", "8d", 0.3933, 0, 0], ["Se", "8f", 0, 0.0897, 0.3537], ["Se", "16g", 0.1915, 0.2122, 0.5893]], "relaxed_in": "r²SCAN+rVV10", "starting_structure": "a guess, made by putting other elements into another crystal's structure, and relaxing or resizing it with learned potentials"}, "values": {"band_gap_eV": 2.35, "gap_type": "indirect", "valence_top_at": "zone-boundary point k = (1, 0, 0)", "conduction_bottom_at": "Γ", "least_direct_gap_eV": 2.53, "least_direct_gap_at": "zone-boundary point k = (1, 0, 0)", "band_gap_with_spin_orbit_eV": 2.34}, "ground_state": {"method": "r²SCAN+rVV10", "program": "dft", "energy_above_hull_meV_per_atom": 21, "band_gap_eV": 1.69, "magnetic_order": "none"}, "notes_on_the_results": {"notes": ["The gap with spin–orbit coupling is HSE06's, less the 0.01 eV that the coupling takes from the gap in r²SCAN on this structure.", "The remaining notes are on the crystal's structure and ground state.", "The crystal's strongest bonds, judged by their lengths, formed layers before its relaxation, and now form a three-dimensional network."]}, "run_times": {"this_property": ["HSE06 single point with band energies (18 atoms, 32 k-points, bands at 2 k-points): 31 s on 16 vCPUs (AMD EPYC).", "r²SCAN single point, 2 runs (18 atoms): 13 s (24 k-points) and 29 s (108 k-points) on 4 vCPUs (AMD EPYC).", "r²SCAN single point with band energies (18 atoms, 24 k-points, bands at 44 k-points): 13 s on 16 vCPUs (AMD EPYC).", "r²SCAN single point with band energies (18 atoms, 24 k-points, bands at 8 k-points): 17 s on 4 vCPUs (AMD EPYC).", "r²SCAN+SOC single point with band energies (18 atoms, 24 k-points, with a search for the band edges over many further k-points): 26 s on 16 vCPUs (AMD EPYC).", "Together these used 23 vCPU-minutes.", "Of these, the runs added for a study of the band edges with spin–orbit coupling (methods run: r²SCAN, r²SCAN+SOC) used 14 vCPU-minutes.", "A calculation may also rest on runs that weren't added for it."]}}